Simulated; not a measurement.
{"property": "local vibrational modes of a defect", "host": "α-quartz SiO₂", "formula": "SiO2", "defect": "F on a site of O paired with Ge on a site of Si", "symbol": "F_O–Ge_Si", "charge": "0", "space_group_of_the_host": "P3_221", "series": ["Local modes of F on a site of O paired with another defect, in α-quartz SiO₂", "Local modes of F_O–Ge_Si in α-quartz SiO₂, by charge", "Local modes of F_O–Ge_Si(0) across hosts"], "method": "Every value is calculated by DFT, and not measured, in the plane-wave PAW program VASP 6.6.1, and is in the meta-GGA r²SCAN unless it's under another method's name. The cell has 72 sites, on the lattice of r²SCAN in our DFT code, with one mean-value k-point, a cutoff of 500 eV and the PAW files F_GW_new, Ge_d, O_GW_new and Si. Each run began with a rough one in PBEsol. The form and spin that it starts from were the lowest at this charge in HSE06, in a search of many sites, shapes and spins in our DFT code, on an earlier build, in which this charge is stable for some Fermi levels. That leaves out states whose carrier spreads into the host's bands. Such a search misses a lower form in about 4% of cases. r²SCAN relaxed that start, and moved the light atom (F#1) by ±0.02 Å along three axes. The other force constants began as the perfect supercell's in r²SCAN, with guessed springs for new bonds. Those that a local mode needs were then calculated, by further moves along it, until at least 95% of it lay along calculated moves. That analysis is by our own code. To compare methods, the screened hybrid HSE06 and the GGAs PBEsol and RPBE were each set to relax the defect in that cell, and to move it there along the highest of those modes, up to three (only the highest of a degenerate set), allowing for a small change in their shape. All keep that one lattice. Each method's own would change its values. There is no dispersion term, spin–orbit coupling, temperature or zero-point expansion of the lattice.", "lab_check": "For modes of heavier atoms, r²SCAN passed a check against 45 measured lines in semiconductors, with none in an oxide. It found no mode for one. Its harmonic values of the rest were 2.0% off on average and 9% at worst, and its changes between defects in one host were 8% off, with the right sign in 269 of the 270 that were over 3%. HSE06 was about 2% off, and PBEsol and RPBE 3 to 4% too low. Over both H and heavier atoms, 45 isotope shifts were 4.6% off. Most of the measured lines were read in abstracts, reviews and tables, and no mode in a gap of the host's bands was among them.", "known_error": "In 95 defects in oxides, nitrides and other crystals with wide gaps, a cell of about twice this size changed local modes by 0.5% on average and 2.6% at most, but for one that relaxed otherwise. A 2×2×2 k-mesh changed those of about 120 defects by 0.2% on average and 3% at most. Harder PAW files at 950 eV changed 115 defects' modes by 0.5% on average and 7% at most. Moving every atom changed three defects' by at most 0.2%. A mode near a band's edge can count as local in one cell and not in another, and one can be missed if it's weakly localised, above all in a gap, or if it lies mostly on a displaced neighbour. Under 1,000 cm⁻¹ HSE06's values, which come from its forces, are now and then rough. ", "definitions": "A local mode here lies outside the perfect crystal's phonon bands (over 1% above their top, or in a gap and 2.5% clear of them), and has at least 30% of its kinetic energy on the light atoms and their neighbours. The defect's other atoms may have modes of their own, which are given apart, and only where they were calculated and lie over 2% above the bands. The point group is that of the atoms within about 3 Å of the defect, to 0.05 Å. Modes that it makes degenerate are given as one, at their mean, since the cell's shape and its k-points can split them, and can lower the point group too. Wavenumbers are harmonic unless they're called anharmonic, and are for each element's commonest isotope. Whether a mode shows in infrared absorption or Raman scattering isn't calculated. A light atom's force constants and own wavenumbers are with every other atom held, along its three principal axes, and aren't lines of a spectrum. Its quartiles are those of the wavenumbers among which its kinetic energy along that axis is shared once all atoms move. Inside the host's bands these are rough, since they rest mostly on the perfect crystal's force constants, and are no sharp lines. A small v is a vacancy.", "structure_in_r²SCAN": {"shape": "One F lies on a 2-fold site of O, with 1 Si at 1.57 Å. One Ge lies between the sites, with 3 O at 1.76 to 1.79 Å. A 4-fold site of Si is empty, 1.84 Å from the F and 1.08 Å from the Ge. Those two atoms are 2.91 Å apart.", "point_group": "C1", "atoms_Å": {"F#1": "0.000 0.000 0.000", "Si#2": "-1.428 -0.398 -0.528", "Ge#3": "1.745 -1.224 1.983"}, "largest_force_left_eV/Å": 0.01}, "electrons_in_r²SCAN": {"net_spin_μB": 1, "moments_in_the_atoms'_spheres_μB": {"Ge#3": 0.36}, "least_gap_within_one_spin_at_the_k_point_eV": 4.12, "energies_of_other_net_spins_above_it_unrelaxed_eV": {"3 μB": 7.19}}, "top_of_the_host's_phonon_bands_in_r²SCAN": "1226 cm⁻¹, from the force constants of a perfect cell of 144 sites. Those lack the long-range field of the longest longitudinal optical waves, which may lie higher, or in a gap. Without that field a gap among the optical bands can also close, and a mode in it then isn't listed.", "local_modes": [{"r²SCAN_wavenumber_cm⁻¹": 947, "degeneracy": 1, "lies": "in the gap between the host's phonon bands, from 861 to 1062 cm⁻¹", "motion": "It mainly stretches Si#2–F#1.", "shares_of_its_kinetic_energy": {"F#1": 0.48, "Si#2": 0.43}, "moves_for_a_longest_of_1": {"F#1": "0.91 0.24 0.34", "Si#2": "-0.71 -0.19 -0.26"}, "changes_of_bonds_with_those_moves": {"F#1–Si#2": 1.78}, "direction_of_F#1's_move": "70° from the c axis", "isotopes_in_r²SCAN": [{"change": "³⁰Si in place of ²⁸Si at Si#2", "wavenumber_cm⁻¹": 933, "shift_cm⁻¹": -13.7}], "by_method_cm⁻¹": {"r²SCAN": 947, "HSE06": 960, "PBEsol": 930, "RPBE": 916}, "methods'_range_as_%_of_their_mean": 4.7}], "light_atoms_in_r²SCAN": [{"atom": "F#1", "neighbours_Å": {"Si#2": 1.574}, "principal_axes": [{"axis": "-0.91 -0.23 -0.35", "force_constant_eV/Å²": 37.5, "own_wavenumber_cm⁻¹": 732, "quartiles_cm⁻¹": [350, 770, 950]}, {"axis": "0.04 -0.88 0.48", "force_constant_eV/Å²": 4.0, "own_wavenumber_cm⁻¹": 239, "quartiles_cm⁻¹": [160, 220, 270]}, {"axis": "-0.41 0.43 0.80", "force_constant_eV/Å²": 3.44, "own_wavenumber_cm⁻¹": 222, "quartiles_cm⁻¹": [120, 170, 260]}]}], "bonds_by_method_Å": {"F#1–Si#2": {"r²SCAN": 1.574, "HSE06": 1.57, "PBEsol": 1.582, "RPBE": 1.59}}, "host_crystal": {"primitive_cell_Å": ["4.9192 0.0000 0.0000", "-2.4596 4.2602 0.0000", "0.0000 0.0000 5.4160"], "supercell_matrices": {"72 sites": [[-1, -2, -1], [1, 2, -1], [2, 0, -1]]}}, "run_times": ["r²SCAN relaxation, force constants and local modes, in VASP, in the small cell (72 atoms): 2,121 s on 16 vCPUs (AMD EPYC).", "HSE06 relaxation and displacements, in VASP, in the small cell (72 atoms): 2,817 s on 32 vCPUs (Intel Xeon).", "PBEsol relaxation and displacements, in VASP, in the small cell (72 atoms): 995 s on 16 vCPUs (AMD EPYC).", "RPBE relaxation and displacements, in VASP, in the small cell (72 atoms): 1,021 s on 16 vCPUs (AMD EPYC).", "r²SCAN single point at another spin, in VASP, in the small cell (72 atoms): 225 s on 16 vCPUs (AMD EPYC)."]}